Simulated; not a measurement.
{"formula": "Y6Zn5Sn", "space_group": "Cmmm", "property": "plasma frequency and Fermi velocity", "method": {"name": "r²SCAN", "program": "The DFT code and BoltzTraP2 26.3.1", "known_error": "In our tests on 28 metals, its plasma frequencies missed the measured ones by 13% in the median and were mostly too high, most of all in the magnets Fe and FeSn, at 1.7 and 2.6 times the measured."}, "notes": ["BoltzTraP2 interpolated the bands from 2290 irreducible k-points. The sums over the Fermi surface are at 300 K, without spin–orbit coupling. The plasma frequency is Drude's, unscreened. All electrons are taken to have one mean free path λ, which isn't calculated. Correlations that make electrons heavier are left out."], "structure": {"cell": {"a": 5.086, "b": 15.332, "c": 7.188}, "sites": [["Y", "4k", 0, 0, 0.2423], ["Y", "8n", 0, 0.3296, 0.2437], ["Zn", "2b", 0.5, 0, 0], ["Zn", "4i", 0, 0.1653, 0], ["Zn", "4j", 0, 0.1749, 0.5], ["Sn", "2c", 0.5, 0, 0.5]], "relaxed_in": "r²SCAN", "starting_structure": "a guess, made by putting other elements into a known structure and scaling its cell"}, "values": {"plasma_frequency_eV": 2.66, "rms_fermi_velocity_1e5_m_per_s": 2.73, "resistivity_times_mean_free_path_1e-16_ohm_m2": 21.9, "lowest_plasma_frequency_eV": 2.16, "highest_plasma_frequency_eV": 3.01, "resistivity_times_mean_free_path_along_best_axis_1e-16_ohm_m2": 17.5, "resistivity_times_mean_free_path_along_worst_axis_1e-16_ohm_m2": 30.2}, "ground_state": {"method": "r²SCAN", "program": "dft", "energy_above_hull_meV_per_atom": 45, "magnetic_order": "none"}, "notes_on_the_results": {"notes": ["The plasma frequency is 3.01 eV along a, 2.74 along c and 2.16 along b, with a root mean square of 2.66. On their own k-mesh, these sums have 0.85 states per eV and atom at the Fermi level.", "The resistivity times λ is 17.5 × 10⁻¹⁶ Ω m² along a, 21.2 along c and 30.2 along b, with a harmonic mean of 21.9."]}, "run_times": {"this_property": ["r²SCAN single point with band energies, 10 runs (12 atoms, 160 k-points): from 14 s (bands at 60 k-points) to 60 s (bands at 1,145 k-points) on 16 vCPUs, summing to 5.2 min.", "BoltzTraP2, band interpolation and Boltzmann transport, 5 runs (12 atoms, 8 bands): from 3 s (60 irreducible k-points) to 29 s (2,290 irreducible k-points) on 4 vCPUs (AMD EPYC), summing to 45 s.", "Together these used 85 vCPU-minutes."]}}